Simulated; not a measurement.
{"series": "Thermal ALD from Ru(chd)(CO)3 and Al(C2H5)3", "what_changes": "the film or its face", "about": "These values are gathered from the members' own records, and the series may have further members that aren't given here. A pair of members is compared in the methods that have both. The methods disagree on it if two put it in opposite orders, each by more than any stated margin, and it's otherwise too close to tell if one is within that margin. Signs are counted likewise. A percentage is null where the mean size is within the margin. Agreement between methods doesn't show that they're right.", "quantities": [{"quantity": "the lowest temperature at which the precursor by itself goes on depositing its metal, or a carbide, nitride, oxide or phosphide of it, in K", "methods_and_checks": ["Our own mean-field simulations of thermal ALD on one face of the film, every 25 °C from 50 to 650 °C, with rate constants from plane-wave DFT: rev-vdW-DF2's structures and vibrations, and each functional's single points. Doses are 10 Pa of the precursor for 2 s and 100 Pa of each co-reactant for 10 s. optB88-vdW is close kin to rev-vdW-DF2, and RPBE has no dispersion, which can give a molecule a false barrier to landing. The model has only the film's own surface and buries free carbon only where a quantity says so, so it can miss the decomposition that ends a real window. It assumes that by-products never return, so that an uphill cycle can run, that a dose of Si or B limits itself, and that just one layer of a compound film can react in a cycle, and mixes freely. It also assumes that H and a co-reactant's own species don't crowd the precursor's, though in DFT's layers they do. Many windows rest on that, so a note gives rev-vdW-DF2's value with shared crowding where it differs. Each cycle has its own list of steps, whose choice can change a carbon-bearing precursor's growth hundreds of times, and decide whether there is any. A full layer can jam, since a step's products need their whole size in it, which can give a false lack of growth. Growth can be very sensitive to those sizes: making one residue 7% smaller cut one cycle's a hundredfold, and giving fragments that differ only in H their own sizes, in place of one, moved some onsets by over 200 K, in several functionals alike. Growth counts as the film's where it's near its composition, the precursor doesn't go on depositing with its residues, and no one foreign solid stays favoured, with over one atom a nm² of its foreign elements on the face, through all the doses (in unlimited growth, the precursor's) of the last cycle, or of most of the last ones where they swing. One usually is after some dose, so a real film may be impure. Growth doesn't count as self-limited where a longer dose of the precursor, or of a co-reactant with Al or Zn, was found to raise the deposit steeply, to several layers. All four functionals put every checked deposition from a halide, a carbonyl or RuO4 too far uphill, by about half of its enthalpy's mean size, so a lack of growth, or etching, may be false even where they agree. This model missed our pass mark against published processes (70% of each outcome right, and temperatures within 50 K, better than guessing their median and 75% in order). So did an earlier version, whose cases guided its changes. It ran at its own doses, on flat faces, and is fitted to no case, but wasn't built blind to any. Growth counted, self-limited or not, at any temperature that the paper tried, unless one foreign solid stayed favoured. The figures are rev-vdW-DF2's. Its new cases are too few for a pass. Of 6 processes that grew the metal, it grew it in 3, but all of those are just old cases with one more dose. In 6 that grew an oxide or a nitride, it grew no metal, but nothing else either. For 7 precursors, its temperatures of decomposition were a mean 219 K from the published ones (42% of the absolute temperature; +162 K with its sign), or 120 K (23%; +40 K) if their carbon can become graphite, against 85 K for guessing their median. Many of the published ones are only upper bounds, and one is disputed. On the old cases, which are no test of the changes, it grew the metal in 19 of the 24 that did (RPBE in 4, and rev-vdW-DF2 in 2 if every adsorbate crowds every other), and wrongly in 3 of the 11 that didn't. It was off by 78 K (16%; +58 K) in 18 lowest reported temperatures of growth, against 47 K for guessing, and by 267 K (50%; +255 K) in 8 of decomposition, or 126 K (24%; +37 K) with graphite, against 86 K. Temperatures outside 50 to 650 °C count as those ends, and without graphite 9 of the 15 precursors didn't decompose below 650 °C. Most of the processes that grew the metal burn the ligands of Ru, Rh or Ir, and none confirms the model's growth from a chloride, or of a silicide or an aluminide. The model also missed our pass mark on published processes for Co, Cu, Ni, Pt, W and four nitrides, with no silicide or aluminide among them. They were listed beforehand, but the model was then changed after runs on closely related cycles, and a few weren't calculated. In rev-vdW-DF2 it grew the metal in 13 of 15 that did (7 if every adsorbate crowds every other, and 4 in RPBE), though two of those were only a Cu precursor's own decomposition. The count stayed at 13 until more of nitrogen's steps were added, which made it 14, but that came after these results had been seen, so the gain is no test. It grew the metal in just 2 of 12 more that had been set aside as poorer tests. It grew a conducting nitride in 2 of 10 that did, and only from 450 °C. Of 28 that gave an oxide, another nitride or nothing, it wrongly grew the conductor in 11 (4 with that crowding), and nothing in 14. With O₂ or O₃ as the only co-reactant, all 12 processes of Co, Cu, Ni and W really gave oxides, but it gave the metal in 7. It was off by a mean 122 K (23% of the absolute temperature; +89 K with its sign) in 11 lowest reported temperatures of growth, most of all on the nitrides, against 79 K for guessing their median. In 11 temperatures of decomposition, many only bounds and none on Cu or Ni, it was off by 264 K (51%; +264 K), or 135 K (26%; +84 K) with graphite, against 66 K. Those figures count as 650 °C the 2 that didn't grow below that, and the 7 that didn't decompose (1 with graphite)."], "members": [{"member": "RuAl(100)", "note": "No temperature can be given in RPBE. Any metal from the precursor by itself grows at this compound face's rates, though it would soon cover the face, so such growth may be false. The precursor's carbon has no sink in the model's main runs, so any that stays shuts the face, and limits the growth by assumption. A lack of deposition by the precursor alone, or a window's upper end, is therefore no sign that it's stable. In the other limit, if its carbon can also become graphite with no barrier, which may be too easy, the precursor alone first goes on depositing at 425 °C in rev-vdW-DF2. Only bare C atoms and chains become graphite, so any other fragments can jam the face, and delay that by over 100 K.", "rev-vdW-DF2": 698.0, "r²SCAN+rVV10": 773.0, "optB88-vdW": 698.0}, {"member": "RuAl(110)", "note": "Any metal from the precursor by itself grows at this compound face's rates, though it would soon cover the face, so such growth may be false. The precursor's carbon has no sink in the model's main runs, so any that stays shuts the face, and limits the growth by assumption. A lack of deposition by the precursor alone, or a window's upper end, is therefore no sign that it's stable. In the other limit, if its carbon can also become graphite with no barrier, which may be too easy, the precursor alone first goes on depositing at 175 °C in rev-vdW-DF2. Only bare C atoms and chains become graphite, so any other fragments can jam the face, and delay that by over 100 K.", "rev-vdW-DF2": 473.0, "r²SCAN+rVV10": 498.0, "optB88-vdW": 423.0, "RPBE": 448.0}], "agreement": {"margin": 25.0, "all methods but RPBE": {"on_each_member's_sign": {"agree": 2, "disagree": 0}, "on_each_pair's_order": {"agree": 1, "disagree": 0}}, "all methods": {"on_each_member's_sign": {"agree": 2, "disagree": 0}, "on_each_pair's_order": {"agree": 1, "disagree": 0}}, "r²SCAN+rVV10 against rev-vdW-DF2": {"on_each_member's_sign": {"agree": 2, "disagree": 0}, "on_each_pair's_order": {"agree": 1, "disagree": 0}, "mean_difference": 50.0, "mean_absolute_difference_as_percent_of_the_mean_size": 8.5, "mean_absolute_difference_in_changes_between_members_as_percent_of_their_mean_size": 22.2}, "optB88-vdW against rev-vdW-DF2": {"on_each_member's_sign": {"agree": 2, "disagree": 0}, "on_each_pair's_order": {"agree": 1, "disagree": 0}, "mean_difference": -25.0, "mean_absolute_difference_as_percent_of_the_mean_size": 4.3, "mean_absolute_difference_in_changes_between_members_as_percent_of_their_mean_size": 22.2}}}, {"quantity": "the lowest temperature at which the precursor by itself goes on depositing if its carbon can also become graphite with no barrier, in K", "methods_and_checks": ["Our own mean-field simulations of thermal ALD on one face of the film, every 25 °C from 50 to 650 °C, with rate constants from plane-wave DFT: rev-vdW-DF2's structures and vibrations, and each functional's single points. Doses are 10 Pa of the precursor for 2 s and 100 Pa of each co-reactant for 10 s. optB88-vdW is close kin to rev-vdW-DF2, and RPBE has no dispersion, which can give a molecule a false barrier to landing. The model has only the film's own surface and buries free carbon only where a quantity says so, so it can miss the decomposition that ends a real window. It assumes that by-products never return, so that an uphill cycle can run, that a dose of Si or B limits itself, and that just one layer of a compound film can react in a cycle, and mixes freely. It also assumes that H and a co-reactant's own species don't crowd the precursor's, though in DFT's layers they do. Many windows rest on that, so a note gives rev-vdW-DF2's value with shared crowding where it differs. Each cycle has its own list of steps, whose choice can change a carbon-bearing precursor's growth hundreds of times, and decide whether there is any. A full layer can jam, since a step's products need their whole size in it, which can give a false lack of growth. Growth can be very sensitive to those sizes: making one residue 7% smaller cut one cycle's a hundredfold, and giving fragments that differ only in H their own sizes, in place of one, moved some onsets by over 200 K, in several functionals alike. Growth counts as the film's where it's near its composition, the precursor doesn't go on depositing with its residues, and no one foreign solid stays favoured, with over one atom a nm² of its foreign elements on the face, through all the doses (in unlimited growth, the precursor's) of the last cycle, or of most of the last ones where they swing. One usually is after some dose, so a real film may be impure. Growth doesn't count as self-limited where a longer dose of the precursor, or of a co-reactant with Al or Zn, was found to raise the deposit steeply, to several layers. All four functionals put every checked deposition from a halide, a carbonyl or RuO4 too far uphill, by about half of its enthalpy's mean size, so a lack of growth, or etching, may be false even where they agree. This model missed our pass mark against published processes (70% of each outcome right, and temperatures within 50 K, better than guessing their median and 75% in order). So did an earlier version, whose cases guided its changes. It ran at its own doses, on flat faces, and is fitted to no case, but wasn't built blind to any. Growth counted, self-limited or not, at any temperature that the paper tried, unless one foreign solid stayed favoured. The figures are rev-vdW-DF2's. Its new cases are too few for a pass. Of 6 processes that grew the metal, it grew it in 3, but all of those are just old cases with one more dose. In 6 that grew an oxide or a nitride, it grew no metal, but nothing else either. For 7 precursors, its temperatures of decomposition were a mean 219 K from the published ones (42% of the absolute temperature; +162 K with its sign), or 120 K (23%; +40 K) if their carbon can become graphite, against 85 K for guessing their median. Many of the published ones are only upper bounds, and one is disputed. On the old cases, which are no test of the changes, it grew the metal in 19 of the 24 that did (RPBE in 4, and rev-vdW-DF2 in 2 if every adsorbate crowds every other), and wrongly in 3 of the 11 that didn't. It was off by 78 K (16%; +58 K) in 18 lowest reported temperatures of growth, against 47 K for guessing, and by 267 K (50%; +255 K) in 8 of decomposition, or 126 K (24%; +37 K) with graphite, against 86 K. Temperatures outside 50 to 650 °C count as those ends, and without graphite 9 of the 15 precursors didn't decompose below 650 °C. Most of the processes that grew the metal burn the ligands of Ru, Rh or Ir, and none confirms the model's growth from a chloride, or of a silicide or an aluminide. The model also missed our pass mark on published processes for Co, Cu, Ni, Pt, W and four nitrides, with no silicide or aluminide among them. They were listed beforehand, but the model was then changed after runs on closely related cycles, and a few weren't calculated. In rev-vdW-DF2 it grew the metal in 13 of 15 that did (7 if every adsorbate crowds every other, and 4 in RPBE), though two of those were only a Cu precursor's own decomposition. The count stayed at 13 until more of nitrogen's steps were added, which made it 14, but that came after these results had been seen, so the gain is no test. It grew the metal in just 2 of 12 more that had been set aside as poorer tests. It grew a conducting nitride in 2 of 10 that did, and only from 450 °C. Of 28 that gave an oxide, another nitride or nothing, it wrongly grew the conductor in 11 (4 with that crowding), and nothing in 14. With O₂ or O₃ as the only co-reactant, all 12 processes of Co, Cu, Ni and W really gave oxides, but it gave the metal in 7. It was off by a mean 122 K (23% of the absolute temperature; +89 K with its sign) in 11 lowest reported temperatures of growth, most of all on the nitrides, against 79 K for guessing their median. In 11 temperatures of decomposition, many only bounds and none on Cu or Ni, it was off by 264 K (51%; +264 K), or 135 K (26%; +84 K) with graphite, against 66 K. Those figures count as 650 °C the 2 that didn't grow below that, and the 7 that didn't decompose (1 with graphite)."], "members": [{"member": "RuAl(100)", "note": "No temperature can be given in RPBE. Any metal from the precursor by itself grows at this compound face's rates, though it would soon cover the face, so such growth may be false. The precursor's carbon has no sink in the model's main runs, so any that stays shuts the face, and limits the growth by assumption. A lack of deposition by the precursor alone, or a window's upper end, is therefore no sign that it's stable. In the other limit, if its carbon can also become graphite with no barrier, which may be too easy, the precursor alone first goes on depositing at 425 °C in rev-vdW-DF2. Only bare C atoms and chains become graphite, so any other fragments can jam the face, and delay that by over 100 K.", "rev-vdW-DF2": 698.0, "r²SCAN+rVV10": 773.0, "optB88-vdW": 698.0}, {"member": "RuAl(110)", "note": "Any metal from the precursor by itself grows at this compound face's rates, though it would soon cover the face, so such growth may be false. The precursor's carbon has no sink in the model's main runs, so any that stays shuts the face, and limits the growth by assumption. A lack of deposition by the precursor alone, or a window's upper end, is therefore no sign that it's stable. In the other limit, if its carbon can also become graphite with no barrier, which may be too easy, the precursor alone first goes on depositing at 175 °C in rev-vdW-DF2. Only bare C atoms and chains become graphite, so any other fragments can jam the face, and delay that by over 100 K.", "rev-vdW-DF2": 448.0, "r²SCAN+rVV10": 473.0, "optB88-vdW": 423.0, "RPBE": 448.0}], "agreement": {"margin": 25.0, "all methods but RPBE": {"on_each_member's_sign": {"agree": 2, "disagree": 0}, "on_each_pair's_order": {"agree": 1, "disagree": 0}}, "all methods": {"on_each_member's_sign": {"agree": 2, "disagree": 0}, "on_each_pair's_order": {"agree": 1, "disagree": 0}}, "r²SCAN+rVV10 against rev-vdW-DF2": {"on_each_member's_sign": {"agree": 2, "disagree": 0}, "on_each_pair's_order": {"agree": 1, "disagree": 0}, "mean_difference": 50.0, "mean_absolute_difference_as_percent_of_the_mean_size": 8.7, "mean_absolute_difference_in_changes_between_members_as_percent_of_their_mean_size": 20.0}, "optB88-vdW against rev-vdW-DF2": {"on_each_member's_sign": {"agree": 2, "disagree": 0}, "on_each_pair's_order": {"agree": 1, "disagree": 0}, "mean_difference": -12.5, "mean_absolute_difference_as_percent_of_the_mean_size": 2.2, "mean_absolute_difference_in_changes_between_members_as_percent_of_their_mean_size": 10.0}}}, {"quantity": "the width of the film's window of self-limited growth up to 400 °C, in K (25 for each temperature in it)", "methods_and_checks": ["Our own mean-field simulations of thermal ALD on one face of the film, every 25 °C from 50 to 650 °C, with rate constants from plane-wave DFT: rev-vdW-DF2's structures and vibrations, and each functional's single points. Doses are 10 Pa of the precursor for 2 s and 100 Pa of each co-reactant for 10 s. optB88-vdW is close kin to rev-vdW-DF2, and RPBE has no dispersion, which can give a molecule a false barrier to landing. The model has only the film's own surface and buries free carbon only where a quantity says so, so it can miss the decomposition that ends a real window. It assumes that by-products never return, so that an uphill cycle can run, that a dose of Si or B limits itself, and that just one layer of a compound film can react in a cycle, and mixes freely. It also assumes that H and a co-reactant's own species don't crowd the precursor's, though in DFT's layers they do. Many windows rest on that, so a note gives rev-vdW-DF2's value with shared crowding where it differs. Each cycle has its own list of steps, whose choice can change a carbon-bearing precursor's growth hundreds of times, and decide whether there is any. A full layer can jam, since a step's products need their whole size in it, which can give a false lack of growth. Growth can be very sensitive to those sizes: making one residue 7% smaller cut one cycle's a hundredfold, and giving fragments that differ only in H their own sizes, in place of one, moved some onsets by over 200 K, in several functionals alike. Growth counts as the film's where it's near its composition, the precursor doesn't go on depositing with its residues, and no one foreign solid stays favoured, with over one atom a nm² of its foreign elements on the face, through all the doses (in unlimited growth, the precursor's) of the last cycle, or of most of the last ones where they swing. One usually is after some dose, so a real film may be impure. Growth doesn't count as self-limited where a longer dose of the precursor, or of a co-reactant with Al or Zn, was found to raise the deposit steeply, to several layers. All four functionals put every checked deposition from a halide, a carbonyl or RuO4 too far uphill, by about half of its enthalpy's mean size, so a lack of growth, or etching, may be false even where they agree. This model missed our pass mark against published processes (70% of each outcome right, and temperatures within 50 K, better than guessing their median and 75% in order). So did an earlier version, whose cases guided its changes. It ran at its own doses, on flat faces, and is fitted to no case, but wasn't built blind to any. Growth counted, self-limited or not, at any temperature that the paper tried, unless one foreign solid stayed favoured. The figures are rev-vdW-DF2's. Its new cases are too few for a pass. Of 6 processes that grew the metal, it grew it in 3, but all of those are just old cases with one more dose. In 6 that grew an oxide or a nitride, it grew no metal, but nothing else either. For 7 precursors, its temperatures of decomposition were a mean 219 K from the published ones (42% of the absolute temperature; +162 K with its sign), or 120 K (23%; +40 K) if their carbon can become graphite, against 85 K for guessing their median. Many of the published ones are only upper bounds, and one is disputed. On the old cases, which are no test of the changes, it grew the metal in 19 of the 24 that did (RPBE in 4, and rev-vdW-DF2 in 2 if every adsorbate crowds every other), and wrongly in 3 of the 11 that didn't. It was off by 78 K (16%; +58 K) in 18 lowest reported temperatures of growth, against 47 K for guessing, and by 267 K (50%; +255 K) in 8 of decomposition, or 126 K (24%; +37 K) with graphite, against 86 K. Temperatures outside 50 to 650 °C count as those ends, and without graphite 9 of the 15 precursors didn't decompose below 650 °C. Most of the processes that grew the metal burn the ligands of Ru, Rh or Ir, and none confirms the model's growth from a chloride, or of a silicide or an aluminide. The model also missed our pass mark on published processes for Co, Cu, Ni, Pt, W and four nitrides, with no silicide or aluminide among them. They were listed beforehand, but the model was then changed after runs on closely related cycles, and a few weren't calculated. In rev-vdW-DF2 it grew the metal in 13 of 15 that did (7 if every adsorbate crowds every other, and 4 in RPBE), though two of those were only a Cu precursor's own decomposition. The count stayed at 13 until more of nitrogen's steps were added, which made it 14, but that came after these results had been seen, so the gain is no test. It grew the metal in just 2 of 12 more that had been set aside as poorer tests. It grew a conducting nitride in 2 of 10 that did, and only from 450 °C. Of 28 that gave an oxide, another nitride or nothing, it wrongly grew the conductor in 11 (4 with that crowding), and nothing in 14. With O₂ or O₃ as the only co-reactant, all 12 processes of Co, Cu, Ni and W really gave oxides, but it gave the metal in 7. It was off by a mean 122 K (23% of the absolute temperature; +89 K with its sign) in 11 lowest reported temperatures of growth, most of all on the nitrides, against 79 K for guessing their median. In 11 temperatures of decomposition, many only bounds and none on Cu or Ni, it was off by 264 K (51%; +264 K), or 135 K (26%; +84 K) with graphite, against 66 K. Those figures count as 650 °C the 2 that didn't grow below that, and the 7 that didn't decompose (1 with graphite)."], "members": [{"member": "RuAl(100)", "note": "Any metal from the precursor by itself grows at this compound face's rates, though it would soon cover the face, so such growth may be false. The precursor's carbon has no sink in the model's main runs, so any that stays shuts the face, and limits the growth by assumption. A lack of deposition by the precursor alone, or a window's upper end, is therefore no sign that it's stable. In the other limit, if its carbon can also become graphite with no barrier, which may be too easy, the precursor alone first goes on depositing at 425 °C in rev-vdW-DF2. Only bare C atoms and chains become graphite, so any other fragments can jam the face, and delay that by over 100 K.", "rev-vdW-DF2": 0.0, "r²SCAN+rVV10": 0.0, "optB88-vdW": 0.0, "RPBE": 0.0}, {"member": "RuAl(110)", "note": "Any metal from the precursor by itself grows at this compound face's rates, though it would soon cover the face, so such growth may be false. The precursor's carbon has no sink in the model's main runs, so any that stays shuts the face, and limits the growth by assumption. A lack of deposition by the precursor alone, or a window's upper end, is therefore no sign that it's stable. In the other limit, if its carbon can also become graphite with no barrier, which may be too easy, the precursor alone first goes on depositing at 175 °C in rev-vdW-DF2. Only bare C atoms and chains become graphite, so any other fragments can jam the face, and delay that by over 100 K.", "rev-vdW-DF2": 0.0, "r²SCAN+rVV10": 0.0, "optB88-vdW": 0.0, "RPBE": 0.0}], "agreement": {"margin": 25.0, "all methods but RPBE": {"on_each_member's_sign": {"agree": 0, "disagree": 0, "too_close_to_tell": 2}, "on_each_pair's_order": {"agree": 0, "disagree": 0, "too_close_to_tell": 1}}, "all methods": {"on_each_member's_sign": {"agree": 0, "disagree": 0, "too_close_to_tell": 2}, "on_each_pair's_order": {"agree": 0, "disagree": 0, "too_close_to_tell": 1}}, "r²SCAN+rVV10 against rev-vdW-DF2": {"on_each_member's_sign": {"agree": 0, "disagree": 0, "too_close_to_tell": 2}, "on_each_pair's_order": {"agree": 0, "disagree": 0, "too_close_to_tell": 1}, "mean_difference": 0.0, "mean_absolute_difference_as_percent_of_the_mean_size": null, "mean_absolute_difference_in_changes_between_members_as_percent_of_their_mean_size": null}, "optB88-vdW against rev-vdW-DF2": {"on_each_member's_sign": {"agree": 0, "disagree": 0, "too_close_to_tell": 2}, "on_each_pair's_order": {"agree": 0, "disagree": 0, "too_close_to_tell": 1}, "mean_difference": 0.0, "mean_absolute_difference_as_percent_of_the_mean_size": null, "mean_absolute_difference_in_changes_between_members_as_percent_of_their_mean_size": null}, "RPBE against rev-vdW-DF2": {"on_each_member's_sign": {"agree": 0, "disagree": 0, "too_close_to_tell": 2}, "on_each_pair's_order": {"agree": 0, "disagree": 0, "too_close_to_tell": 1}, "mean_difference": 0.0, "mean_absolute_difference_as_percent_of_the_mean_size": null, "mean_absolute_difference_in_changes_between_members_as_percent_of_their_mean_size": null}}}]}